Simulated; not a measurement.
{"series": "Diffusion of Mn along the Σ5 (310)[001] symmetric tilt boundary of metals", "what_changes": "the host", "about": "These values are gathered from the members' own records, and the series may have further members that aren't given here. A pair of members is compared in the methods that have both. The methods disagree on it if two put it in opposite orders, each by more than any stated margin, and it's otherwise too close to tell if one is within that margin. Signs are counted likewise. A percentage is null where the mean size is within the margin. Agreement between methods doesn't show that they're right.", "quantities": [{"quantity": "activation energy in the easiest direction, in eV", "methods_and_checks": ["r²SCAN forms and saddles in the DFT code, from a learned potential's search, with the other methods as single points on those structures, scaled to their own lattices. They're at 0 K, with one defect in a small periodic cell. Each activation energy counts from the lowest state in its own cell, so a boundary that binds the mover can have a higher one than the crystal and still carry more. H, B, C, N and O were made to travel only as interstitials. This sort missed its lab check, of activation energies in metals. Differences between guests in one metal were off by 0.41 eV, or 148% of their measured size. Differences between metals' self-diffusion were off by 0.50 eV, or 54% of their measured size. Most guests' measurements are of the triple product, which includes segregation, and were compared with the route's top over the guest in the perfect crystal. The median of three of our higher-energy boundaries stood for a polycrystal. Each was taken in its easiest direction, though a real polycrystal needs the harder ones too."], "members": [{"member": "Cu (fcc)", "r²SCAN": 1.42, "PBEsol": 1.36, "RPBE": 1.19}, {"member": "Mo (bcc)", "note": "For Mn as an interstitial, or on a site beside an interstitial Mo atom, at the boundary: at its highest point in either direction the two sides have sheared by 0.5 Å, which one defect couldn't do to a wide boundary, so that barrier may depend on the cell's width.", "r²SCAN": 2.3, "PBEsol": 1.64, "RPBE": 1.82}, {"member": "Rh (fcc)", "r²SCAN": 1.39, "PBEsol": 1.38, "RPBE": 1.18}, {"member": "W (bcc)", "r²SCAN": 3.01, "PBEsol": 2.34, "RPBE": 2.51}, {"member": "Ir (fcc)", "r²SCAN": 2.27, "RPBE": 1.92}], "agreement": {"margin": 0.05, "RPBE against r²SCAN": {"on_each_member's_sign": {"agree": 5, "disagree": 0}, "on_each_pair's_order": {"agree": 8, "disagree": 0, "too_close_to_tell": 2}, "mean_difference": -0.354, "mean_absolute_difference_as_percent_of_the_mean_size": 17.0, "mean_absolute_difference_in_changes_between_members_as_percent_of_their_mean_size": 20.1}, "PBEsol against r²SCAN": {"on_each_member's_sign": {"agree": 4, "disagree": 0}, "on_each_pair's_order": {"agree": 5, "disagree": 0, "too_close_to_tell": 1}, "mean_difference": -0.35, "mean_absolute_difference_as_percent_of_the_mean_size": 17.2, "mean_absolute_difference_in_changes_between_members_as_percent_of_their_mean_size": 44.9}}}, {"quantity": "segregation energy of the lowest state, in eV (negative where it's bound)", "methods_and_checks": ["r²SCAN forms and saddles in the DFT code, from a learned potential's search, with the other methods as single points on those structures, scaled to their own lattices. They're at 0 K, with one defect in a small periodic cell. Each activation energy counts from the lowest state in its own cell, so a boundary that binds the mover can have a higher one than the crystal and still carry more. H, B, C, N and O were made to travel only as interstitials. This sort missed its lab check, of activation energies in metals. Differences between guests in one metal were off by 0.41 eV, or 148% of their measured size. Differences between metals' self-diffusion were off by 0.50 eV, or 54% of their measured size. Most guests' measurements are of the triple product, which includes segregation, and were compared with the route's top over the guest in the perfect crystal. The median of three of our higher-energy boundaries stood for a polycrystal. Each was taken in its easiest direction, though a real polycrystal needs the harder ones too."], "members": [{"member": "Cu (fcc)", "r²SCAN": -0.56, "PBEsol": -0.39, "RPBE": -0.37}, {"member": "Mo (bcc)", "note": "For Mn as an interstitial, or on a site beside an interstitial Mo atom, at the boundary: at its highest point in either direction the two sides have sheared by 0.5 Å, which one defect couldn't do to a wide boundary, so that barrier may depend on the cell's width.", "r²SCAN": -0.22, "PBEsol": -0.32, "RPBE": -0.26}, {"member": "Rh (fcc)", "r²SCAN": -0.15, "PBEsol": -0.1, "RPBE": -0.06}, {"member": "W (bcc)", "r²SCAN": -0.38, "PBEsol": -0.5, "RPBE": -0.41}, {"member": "Ir (fcc)", "r²SCAN": -0.23, "RPBE": -0.1}], "agreement": {"margin": 0.05, "RPBE against r²SCAN": {"on_each_member's_sign": {"agree": 5, "disagree": 0}, "on_each_pair's_order": {"agree": 7, "disagree": 0, "too_close_to_tell": 3}, "mean_difference": 0.068, "mean_absolute_difference_as_percent_of_the_mean_size": 31.2, "mean_absolute_difference_in_changes_between_members_as_percent_of_their_mean_size": 63.3}, "PBEsol against r²SCAN": {"on_each_member's_sign": {"agree": 4, "disagree": 0}, "on_each_pair's_order": {"agree": 5, "disagree": 1}, "mean_difference": 0.0, "mean_absolute_difference_as_percent_of_the_mean_size": 33.6, "mean_absolute_difference_in_changes_between_members_as_percent_of_their_mean_size": 73.4}}}, {"quantity": "activation energy in the easiest direction less the perfect crystal's, in eV", "methods_and_checks": ["r²SCAN forms and saddles in the DFT code, from a learned potential's search, with the other methods as single points on those structures, scaled to their own lattices. They're at 0 K, with one defect in a small periodic cell. Each activation energy counts from the lowest state in its own cell, so a boundary that binds the mover can have a higher one than the crystal and still carry more. H, B, C, N and O were made to travel only as interstitials. This sort missed its lab check, of activation energies in metals. Differences between guests in one metal were off by 0.41 eV, or 148% of their measured size. Differences between metals' self-diffusion were off by 0.50 eV, or 54% of their measured size. Most guests' measurements are of the triple product, which includes segregation, and were compared with the route's top over the guest in the perfect crystal. The median of three of our higher-energy boundaries stood for a polycrystal. Each was taken in its easiest direction, though a real polycrystal needs the harder ones too."], "members": [{"member": "Cu (fcc)", "r²SCAN": -0.47, "PBEsol": -0.67, "RPBE": -0.46}, {"member": "Mo (bcc)", "note": "For Mn as an interstitial, or on a site beside an interstitial Mo atom, at the boundary: at its highest point in either direction the two sides have sheared by 0.5 Å, which one defect couldn't do to a wide boundary, so that barrier may depend on the cell's width.", "r²SCAN": -2.06, "PBEsol": -2.38, "RPBE": -2.01}, {"member": "Rh (fcc)", "r²SCAN": -2.23, "PBEsol": -2.53, "RPBE": -2.16}, {"member": "W (bcc)", "r²SCAN": -2.39, "PBEsol": -2.57, "RPBE": -2.22}, {"member": "Ir (fcc)", "r²SCAN": -2.01, "RPBE": -2.07}], "agreement": {"margin": 0.05, "RPBE against r²SCAN": {"on_each_member's_sign": {"agree": 5, "disagree": 0}, "on_each_pair's_order": {"agree": 9, "disagree": 0, "too_close_to_tell": 1}, "mean_difference": 0.048, "mean_absolute_difference_as_percent_of_the_mean_size": 3.9, "mean_absolute_difference_in_changes_between_members_as_percent_of_their_mean_size": 12.8}, "PBEsol against r²SCAN": {"on_each_member's_sign": {"agree": 4, "disagree": 0}, "on_each_pair's_order": {"agree": 5, "disagree": 0, "too_close_to_tell": 1}, "mean_difference": -0.25, "mean_absolute_difference_as_percent_of_the_mean_size": 14.0, "mean_absolute_difference_in_changes_between_members_as_percent_of_their_mean_size": 8.8}}}, {"quantity": "activation energy of that mover's dilute flux in the easiest direction less the perfect crystal's, in eV (with the segregation energy counted)", "methods_and_checks": ["r²SCAN forms and saddles in the DFT code, from a learned potential's search, with the other methods as single points on those structures, scaled to their own lattices. They're at 0 K, with one defect in a small periodic cell. Each activation energy counts from the lowest state in its own cell, so a boundary that binds the mover can have a higher one than the crystal and still carry more. H, B, C, N and O were made to travel only as interstitials. This sort missed its lab check, of activation energies in metals. Differences between guests in one metal were off by 0.41 eV, or 148% of their measured size. Differences between metals' self-diffusion were off by 0.50 eV, or 54% of their measured size. Most guests' measurements are of the triple product, which includes segregation, and were compared with the route's top over the guest in the perfect crystal. The median of three of our higher-energy boundaries stood for a polycrystal. Each was taken in its easiest direction, though a real polycrystal needs the harder ones too."], "members": [{"member": "Cu (fcc)", "r²SCAN": -1.03, "PBEsol": -1.06, "RPBE": -0.83}, {"member": "Mo (bcc)", "note": "For Mn as an interstitial, or on a site beside an interstitial Mo atom, at the boundary: at its highest point in either direction the two sides have sheared by 0.5 Å, which one defect couldn't do to a wide boundary, so that barrier may depend on the cell's width.", "r²SCAN": -2.28, "PBEsol": -2.69, "RPBE": -2.26}, {"member": "Rh (fcc)", "r²SCAN": -2.38, "PBEsol": -2.62, "RPBE": -2.21}, {"member": "W (bcc)", "r²SCAN": -2.77, "PBEsol": -3.08, "RPBE": -2.63}, {"member": "Ir (fcc)", "r²SCAN": -2.24, "RPBE": -2.16}], "agreement": {"margin": 0.05, "RPBE against r²SCAN": {"on_each_member's_sign": {"agree": 5, "disagree": 0}, "on_each_pair's_order": {"agree": 7, "disagree": 0, "too_close_to_tell": 3}, "mean_difference": 0.122, "mean_absolute_difference_as_percent_of_the_mean_size": 5.7, "mean_absolute_difference_in_changes_between_members_as_percent_of_their_mean_size": 12.4}, "PBEsol against r²SCAN": {"on_each_member's_sign": {"agree": 4, "disagree": 0}, "on_each_pair's_order": {"agree": 5, "disagree": 1}, "mean_difference": -0.248, "mean_absolute_difference_as_percent_of_the_mean_size": 11.7, "mean_absolute_difference_in_changes_between_members_as_percent_of_their_mean_size": 22.7}}}]}